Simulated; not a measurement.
{"film": "amorphous In–Zn oxide (In:Zn = 1:5)", "defect": "one H in an oxygen vacancy", "series": "Single H atoms in oxygen vacancies in amorphous In–Zn oxide (In:Zn = 1:5), from site to site", "method": "Plane-wave PAW DFT in our DFT code, at the one k-point (¼, ¼, ¼) and at the film's own fixed lattice. r²SCAN found the structures, with the middle of a smooth cutoff at 330 eV in the searches and then at 540 eV. HSE06, DD-PBE0 and HISS are single points at those structures, at 510 eV. DD-PBE0 has 1/ε∞ = 0.253 of exact exchange, by the film's calculated ε∞, and HISS is a double range-separated hybrid. An even number of electrons was relaxed without spin, and then tested for a lower magnetic state in r²SCAN, but in the hybrids only at saddles with a narrow gap. \"HSE06, relaxed\" is no single point, but has each structure converged again in HSE06. At each charge DFT relaxed starting structures about the site, and for a full shell that stayed there a learned potential proposed more. The lowest form at the site was taken, which needn't be the lowest in the cell. Where hops were searched, it then settled, step by step, into any lower minimum that it reaches with its electrons kept, either over less than 0.2 eV or, if that minimum is no hop away, by a way no higher than its lowest hop. Values are for the settled form unless they say otherwise. Only forms with the H on metal were searched, and a hydroxyl beside trapped electrons may lie lower. Further electrons count as the defect's if a metal within 4.2 Å of the H has a good share of them, so their trap may be a new bond beside it. Some starts at −1 moved metals or an O by 1 to 3 Å to make room for one, and how fast such a form arises is unknown. The learned potential followed up only the first round of those starts, and only where that gave a new or lower form. A hop moves an O or H by over 1.5 Å to another site, or changes what an H is bonded to. It keeps any trapped electrons at every minimum and saddle on its way, and in r²SCAN has a barrier back of at least 0.15 eV. Its barrier is r²SCAN's highest saddle over the start, with no zero-point energy or correction for images. Where it has several, those within 0.1 eV of that one were tested too, and some lower ones, as where its prefactor is large. Its rate adds the waiting time over any of them that lengthens the wait by a quarter or more in some method. An untested one may still be the slowest. A rate is along that one way, and counts no time in any minimum but the start. A hop's end may fall further. A single hop may be undone, so these aren't the activation energies of diffusion. Climbing-image nudged elastic bands (NEBs) ran towards the likeliest neighbouring minima. A saddle was sought at each hump, and any that converged was relaxed down both sides, until saddles, or NEBs with no hump, joined the two ends, or a few rounds had run. The lowest hops found are given, with each sort of end in turn. Rates are from harmonic transition-state theory with quantum modes and no thermal expansion, times Skodje and Truhlar's tunnelling factor for a parabolic barrier. A prefactor is one saddle's rate divided by exp(−barrier/kT), so it includes the zero-point energy, which the barrier leaves out. Every method's rate has r²SCAN's prefactor, in which any other mode within 15 cm⁻¹ of zero counts as 15. The modes are the whole cell's, at the lower cutoff. Structures and charges are r²SCAN's. In, Ga and Zn count as bonded to O within 2.65, 2.35 and 2.5 Å, and to H within 2.45, 2.2 and 2.25. A bond to O is broken or made if it passes that by 0.15 Å on both sides. Coordinates are in Å from the O, the vacant site, the H or the middle of two H.", "film's_making": "The film is modelled by 6 cubic, periodic and stoichiometric cells of 150 atoms, with no surface and no hydrogen of their own. A learned potential cooled each from a melt, at 30 K/ps from 1,900 to 700 K, at no pressure. Most compositions were cooled more slowly, but those like this one then tend to crystallise. 2 more of this film's cells were dropped for beginning to crystallise. r²SCAN relaxed the cells to zero pressure, though a cube keeps a shear stress of about 1 GPa, and aged them: it put a vacancy (neutral, and +2) or a proton at each O, or a hydride beside each metal atom, relaxed, undid that and relaxed again, and kept any form that was over 0.04 eV lower with no O–O or metal–metal bond. A wider search can still find lower ones. A sputtered or ALD film isn't made so, and its structure may differ.", "known_errors": "At 34 sites r²SCAN's search was repeated with twice the effort and another seed. Of their 50 lowest barriers, 37 stayed within 0.05 eV. The rest moved by a median of 24%, and three several-fold, mostly as the defect began in another form. At the full cutoff and with opposite finite differences, 12 hops' r²SCAN prefactors moved by 0.08 of a decade (root mean square; 20%), but the harmonic approximation itself wasn't tested. Converged again in cells eight times as large, in r²SCAN at the lower cutoff, 61 barriers moved by 0.10 eV (root mean square; 12% of their mean), and most where the defect rearranges the film widely. Nine more had saddles whose filled level lay over r²SCAN's conduction edge or within 0.3 eV of it, and at least four of those ionised. Even with their electrons kept at the defect, the nine fell by 25% on average (17% in HSE06 at those structures), and two by over 75%. At the same structures, 31 r²SCAN barriers differed in VASP by 0.05 eV (root mean square; 6%). Against the RPA at the same structures, 36 barriers of defects with H were on average 12% lower in r²SCAN, and 7 to 8% in HSE06 and DD-PBE0, while HISS's scattered by 12%. For 24 of bare vacancies, the root mean square difference was 5% in HSE06 and DD-PBE0, 10% in r²SCAN and 14% in HISS.", "lab_check": "We found no measured barrier or rate that is known to be this defect's, so these values are unchecked. Models of films' anneals and transistors' drift that were built on like calculations have missed their tests against measurements.", "cell": {"atoms": "In12 Zn60 O78", "side_Å": 12.24, "film's_density_g/cm³": 5.92}, "site": "cell 2, site 143 (InZn3), an O that was chosen at random, apart from its cell's others", "charges": [{"charge": "+1", "start": {"vacant_O_site_in_the_perfect_film": {"its_metals_(and_how_many_O_each_has)": "Zn at 1.96 Å (4 O), Zn at 1.98 Å (4 O), Zn at 2.00 Å (4 O), In at 2.23 Å (5 O)", "Bader_charge_e": -1.28, "electron's_potential_energy_over_the_mean_at_O_eV": -0.1}, "hydrogen_is": "H on metal", "hydrogen": [{"nearest_O_Å": 2.749, "its_metals": "Zn at 1.71 Å (3 O), Zn at 1.84 Å (3 O), In at 2.15 Å (4 O)", "Bader_charge_e": -0.48}]}, "search": "36 relaxations at neighbouring places, 18 NEBs and 24 saddles", "ionising": "It can give electrons to the conduction band, as it becomes a hydroxyl. In r²SCAN the lowest such way found has its top 1.45 eV over the start. That is only an upper bound, and has no rate, since the band lies well over its true edge at this k-point.", "hops": [{"hop": "H moves among the metals", "saddles_on_the_way": 2, "H_moves_Å": [3.22], "film's_change": {"furthest_move": "O by 2.83 Å", "move_over_0.5_Å": "4 O and 1 Zn", "bonds_broken": "4 Zn–O", "bonds_made": "1 In–O and 4 Zn–O"}, "saddle": {"its_unstable_mode_moves_most": "O", "hydrogen": [{"nearest_O_Å": 2.429, "its_metals": "Zn at 1.68 Å (3 O), Zn at 1.73 Å (3 O), Zn at 1.90 Å (3 O)", "Bader_charge_e": -0.44}], "moving_O's_metals": "Zn at 1.90 Å (3 O), Zn at 1.96 Å (5 O), In at 2.07 Å (6 O)", "atoms_within_3.5_Å_of_the_moving_O_xyz": "O 0.00 0.00 0.00; Zn 1.67 0.92 0.04; Zn -0.19 -1.94 0.11; In -1.69 1.19 0.11; H 1.80 1.67 1.55; O 1.78 -2.27 -0.39; Zn 1.38 0.35 2.58; O -2.11 -1.91 -0.79; O -0.78 2.42 1.90; Zn -0.04 -0.37 -3.25; O -1.23 2.75 -1.29; O -1.18 -2.49 1.79; O 2.00 2.36 -1.15; Zn -1.69 -0.83 2.77; O -2.80 0.47 1.81", "imaginary_wavenumber_cm⁻¹": 52}, "end": {"hydrogen_is": "H on metal", "hydrogen": [{"nearest_O_Å": 2.302, "its_metals": "Zn at 1.54 Å (3 O), Zn at 1.77 Å (3 O)", "Bader_charge_e": -0.37}]}, "end_over_the_start_eV": {"r²SCAN": -0.34, "HSE06": -0.29, "DD-PBE0": -0.29, "HISS": -0.24, "HSE06, relaxed": -0.29}, "barrier_eV": {"r²SCAN": 0.72, "HSE06": 0.71, "DD-PBE0": 0.71, "HISS": 0.64, "HSE06, relaxed": 0.71}, "barrier's_range_across_methods": {"eV": 0.08, "percent_of_their_mean": 12}, "repeats": [{"method": "Exact exchange with RPA correlation in our DFT code, on r²SCAN's orbitals, with a screening cutoff of 200 eV and at the same k-point and structures. The program warns of so coarse a mesh, but in one InGaZnO₄ cell a 2×2×2 one moved a level and two barriers by under 0.01 eV (about 1% of a barrier).", "barrier_eV": 0.78}], "zero-point_change_eV": 0.04, "rates": {"100 °C": {"prefactor_THz": 3.8, "log10_of_the_rate_per_second": {"r²SCAN": 2.8, "HSE06": 3.0, "DD-PBE0": 3.0, "HISS": 3.9, "HSE06, relaxed": 3.0}, "range_in_decades": 1.1, "H's_rate_over_D's": 0.9}, "250 °C": {"prefactor_THz": 5.4, "log10_of_the_rate_per_second": {"r²SCAN": 5.8, "HSE06": 5.9, "DD-PBE0": 5.9, "HISS": 6.5, "HSE06, relaxed": 5.9}, "range_in_decades": 0.8, "H's_rate_over_D's": 0.9}, "400 °C": {"prefactor_THz": 6.3, "log10_of_the_rate_per_second": {"r²SCAN": 7.4, "HSE06": 7.5, "DD-PBE0": 7.5, "HISS": 8.0, "HSE06, relaxed": 7.5}, "range_in_decades": 0.6, "H's_rate_over_D's": 0.9}}}, {"hop": "from H on metal to a hydroxyl", "saddles_on_the_way": 1, "H_moves_Å": [2.13], "film's_change": {"furthest_move": "O by 0.53 Å", "move_over_0.5_Å": "1 O", "bonds_broken": "1 In–O"}, "saddle": {"its_unstable_mode_moves_most": "H", "hydrogen": [{"nearest_O_Å": 1.395, "next_O_Å": 2.86, "between_those_O_Å": 3.26, "nearest_O's_metals": "Zn at 2.03 Å (4 O), Zn at 2.03 Å (4 O), In at 2.19 Å (4 O)", "its_metals": "Zn at 2.02 Å (3 O), Zn at 2.12 Å (3 O), In at 2.33 Å (4 O)", "Bader_charge_e": -0.05}], "atoms_within_3.5_Å_of_the_moving_H_xyz": "H 0.00 0.00 0.00; O -0.68 1.07 -0.60; Zn -0.28 -2.00 -0.10; Zn 0.65 -0.51 1.95; In -1.75 0.81 1.29; Zn 2.05 0.29 -1.09; Zn -1.59 -0.02 -2.05; O -0.98 -1.91 -1.88; Zn 0.43 2.72 -0.96; O -0.29 1.23 2.67; O 1.45 -0.25 -2.85; O 2.38 2.12 -0.77; O 1.40 -3.03 0.01; O 2.52 -0.28 2.25", "imaginary_wavenumber_cm⁻¹": 1377}, "end": {"hydrogen_is": "a hydroxyl", "hydrogen": [{"nearest_O_Å": 0.975, "next_O_Å": 2.91, "between_those_O_Å": 3.07, "nearest_O's_metals": "Zn at 2.02 Å (4 O), Zn at 2.11 Å (4 O), Zn at 2.15 Å (4 O)", "Bader_charge_e": 0.5}], "trapped_electrons": {"of_the_highest_filled_level": "In with 3 O has 13% (and gains 0.69 e), Zn with 3 O has 12% (and gains 0.35 e)", "closest_of_those_metals": "In–Zn at 2.81 Å, against 3.45 in the perfect film"}}, "end_over_the_start_eV": {"r²SCAN": 0.57, "HSE06": 0.46, "DD-PBE0": 0.47, "HISS": 0.61, "HSE06, relaxed": 0.46}, "barrier_eV": {"r²SCAN": 1.37, "HSE06": 1.45, "DD-PBE0": 1.46, "HISS": 1.79, "HSE06, relaxed": 1.44}, "barrier's_range_across_methods": {"eV": 0.42, "percent_of_their_mean": 28}, "zero-point_change_eV": -0.12, "rates": {"100 °C": {"prefactor_THz": 18000.0, "log10_of_the_rate_per_second": {"r²SCAN": -2.3, "HSE06": -3.3, "DD-PBE0": -3.5, "HISS": -7.9, "HSE06, relaxed": -3.2}, "range_in_decades": 5.6, "H's_rate_over_D's": 5.2}, "250 °C": {"prefactor_THz": 3800.0, "log10_of_the_rate_per_second": {"r²SCAN": 2.4, "HSE06": 1.6, "DD-PBE0": 1.5, "HISS": -1.7, "HSE06, relaxed": 1.7}, "range_in_decades": 4.0, "H's_rate_over_D's": 2.4}, "400 °C": {"prefactor_THz": 2200.0, "log10_of_the_rate_per_second": {"r²SCAN": 5.1, "HSE06": 4.5, "DD-PBE0": 4.4, "HISS": 2.0, "HSE06, relaxed": 4.5}, "range_in_decades": 3.1, "H's_rate_over_D's": 1.9}}, "notes": ["Its prefactor is unusually large, as the modes are much softer at the saddle. The harmonic rate may be too high."]}, {"hop": "from H on metal to a hydroxyl", "saddles_on_the_way": 3, "H_moves_Å": [3.42], "film's_change": {"furthest_move": "Zn by 1.64 Å", "move_over_0.5_Å": "1 Zn", "bonds_broken": "1 Zn–O", "bonds_made": "1 Zn–O"}, "saddle": {"its_unstable_mode_moves_most": "H", "hydrogen": [{"nearest_O_Å": 1.5, "its_metals": "Zn at 1.73 Å (3 O)", "Bader_charge_e": 0.01}], "atoms_within_3.5_Å_of_the_moving_H_xyz": "H 0.00 0.00 0.00; O -0.04 0.04 -1.50; Zn 0.72 0.56 1.47; Zn 1.63 -1.74 1.08; Zn -0.88 -1.65 -1.86; Zn 1.82 -0.25 -1.95; O 1.09 2.39 0.93; O -2.39 -1.58 -0.51; Zn -2.87 0.36 -0.56; O 2.69 0.00 1.31; Zn -1.75 -2.21 1.10; O -2.37 1.79 0.76; Zn -0.80 2.99 0.53; O 0.02 -2.77 1.49; O 2.50 -1.80 -0.73; Zn -0.73 1.37 -2.83", "imaginary_wavenumber_cm⁻¹": 1176}, "end": {"hydrogen_is": "a hydroxyl", "hydrogen": [{"nearest_O_Å": 0.968, "next_O_Å": 2.59, "between_those_O_Å": 3.41, "nearest_O's_metals": "Zn at 1.98 Å (4 O), Zn at 2.00 Å (4 O), Zn at 2.13 Å (4 O)", "Bader_charge_e": 0.57}], "trapped_electrons": {"of_the_highest_filled_level": "Zn with 3 O has 13% (and gains 0.40 e), Zn with 3 O has 12% (and gains 0.45 e), Zn with 3 O has 6% (and gains 0.20 e)", "closest_of_those_metals": "Zn–Zn at 2.59 Å, against 3.30 in the perfect film"}}, "end_over_the_start_eV": {"r²SCAN": -0.06, "HSE06": -0.09, "DD-PBE0": -0.08, "HISS": 0.1, "HSE06, relaxed": -0.1}, "barrier_eV": {"r²SCAN": 1.4, "HSE06": 1.56, "DD-PBE0": 1.58, "HISS": 1.85, "HSE06, relaxed": 1.56}, "barrier's_range_across_methods": {"eV": 0.45, "percent_of_their_mean": 28}, "zero-point_change_eV": -0.08, "rates": {"100 °C": {"prefactor_THz": 460.0, "log10_of_the_rate_per_second": {"r²SCAN": -4.2, "HSE06": -6.4, "DD-PBE0": -6.7, "HISS": -10.3, "HSE06, relaxed": -6.4}, "range_in_decades": 6.1, "H's_rate_over_D's": 3.3}, "250 °C": {"prefactor_THz": 170.0, "log10_of_the_rate_per_second": {"r²SCAN": 0.8, "HSE06": -0.8, "DD-PBE0": -1.0, "HISS": -3.6, "HSE06, relaxed": -0.8}, "range_in_decades": 4.4, "H's_rate_over_D's": 2.1}, "400 °C": {"prefactor_THz": 120.0, "log10_of_the_rate_per_second": {"r²SCAN": 3.6, "HSE06": 2.4, "DD-PBE0": 2.2, "HISS": 0.2, "HSE06, relaxed": 2.4}, "range_in_decades": 3.4, "H's_rate_over_D's": 1.8}}}]}], "note_on_the_runs": "A run of rough relaxations has up to four, with the time of all and the steps of the longest.", "run_times": ["rough r²SCAN relaxations of a search, in our DFT code, 9 runs (150 atoms): 350 to 1,638 s each on 4 vCPUs (AMD EPYC, Intel Xeon).", "rough r²SCAN bands, with their saddles and descents, in our DFT code, 18 runs (150 atoms): 186 to 1,786 s each on 8 vCPUs (AMD EPYC, Intel Xeon).", "r²SCAN saddle search and single point, in our DFT code, 4 runs (150 atoms): 176 to 1,003 s each on 8 vCPUs (AMD EPYC, Intel Xeon).", "single points in HSE06, DD-PBE0, HISS, with the search for lower states, in our DFT code, 6 runs (150 atoms): 39 to 93 s each on one H100.", "HSE06 saddle search and single point, in our DFT code, 3 runs (150 atoms): 25 to 31 s each on one H100.", "r²SCAN relaxation and single point, in our DFT code, 3 runs (150 atoms): 168 to 752 s each on 8 vCPUs (Intel Xeon).", "HSE06 relaxation and single point, in our DFT code, 3 runs (150 atoms): 20 to 23 s each on one H100.", "the whole cell's rough r²SCAN force constants, by finite differences, in our DFT code, 4 runs (150 atoms): 146 to 188 s each on one H100.", "single point with r²SCAN, then the RPA, in our DFT code, 2 runs (150 atoms): 72 to 75 s each on one H100."]}